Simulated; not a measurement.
{"reaction": "MoCl5 + Al(N(CH3)2)3 → Mo(N(CH3)2)Cl4 + Al(N(CH3)2)2Cl", "what": "Exchange of ligands in the gas: Cl on Mo changes places with N(CH3)2 on the Al of Al(N(CH3)2)3.", "about": "One reaction of two uncharged molecules in the gas. The first is a precursor for atomic layer or chemical vapour deposition, a fragment of one or the product of its earlier exchanges, and the other a co-reactant, etchant, by-product or radical that it may meet. Such reactions run where doses overlap, and are only analogues of those on a surface. The reaction was listed by rule, so the same pair may react faster in another way, and its molecules may never have been made. Each is taken as a monomer, though some, such as BH3 and many of Al's, dimerise. Formulas show which atoms are joined, and no multiple bonds.", "method": {"program": "PySCF 2.15.1, in Gaussian basis sets with density fitting. Elements beyond Kr have scalar-relativistic core potentials, and lighter ones no relativity.", "search": "The learned potential OrbMol-v2 searched each molecule's shapes, conformers and spins. It sought the path from random guesses with the bonds half made, and by drawing the free molecules together, and followed each saddle down on both sides. Isomers of one complex are taken to interconvert freely.", "structures": "The lowest few forms of each molecule and the lowest path's saddles were relaxed in ωB97X-D3(BJ), in def2-TZVP with def2-SVP on C and H. So were that path's intermediates, and the reactants' complex and the deepest one where the potential binds them by over 34 kJ/mol, in one whole spin. That functional also gave the harmonic vibrations (by finite differences), the dipoles, the Mayer bond orders and the Hirshfeld charges, whose free atoms are spherical, spin-restricted Hartree–Fock ones. A structure that is marked as repeated is ωB97X-V's instead, as are its vibrations.", "energies": "Single points on those structures in def2-TZVPD, with no counterpoise correction. ωB97M-V is the main method, and each molecule has the spin that is lowest in it. Open shells are unrestricted, and so is a singlet saddle, pair's complex or molecule with a partly filled d shell, where ωB97X-D3(BJ) finds that lower. Those states were tested for stability only in that functional, from which the others start. The d⁰ molecules of Cr, Ru and Os were tested too, unless a doubt says otherwise, but are taken as open shells only where all four functionals prefer that by 8 kJ/mol or more, since exact exchange favours it. Other singlet molecules are restricted and untested. r²SCAN has no exact exchange, and usually puts barriers too low. Spin–orbit coupling is left out, but for the levels of free O, OH and halogen atoms, which are from separate first-order PBE0 runs in our DFT code.", "thermal_terms": "Ideal gases at 1 bar, of rigid rotors with unscaled harmonic vibrations, each in one conformer. The entropy of modes under about 100 cm⁻¹ is damped by Grimme's formula. All the methods share these terms.", "rates": "Transition-state theory from the free reactants over each saddle, with Eckart's tunnelling. That is in series with their meeting, as hard spheres 5 Å across, and with the products' parting, by detailed balance with such a meeting (or for a single product, with its falling apart at kT/h). They're forward rates, in the limit of high pressure, with any complex in a steady state. An error of 10 kJ/mol changes one eightfold at 300 °C. The shared entropies' error can be tenfold too, and isn't in the spread."}, "known_errors": ["Against measurements on small molecules, ωB97M-V missed three of our five marks. Its reaction enthalpies are off by 7 kJ/mol on average (8%) in 27 cases with no transition metal, which passed, and by 20 (24%) in 14 with one, which missed. Its 16 rates of abstraction are off threefold on average, which passed. Its 12 other rates are off twentyfold, and their changes between like cases by 106%, which missed. The worst are its only two of transition metals: Ti(NMe2)4 with NH3 is ten million times too slow, for no known reason, and Fe(CO)4 with H2, which changes spin, 20,000 times too fast. Its 20 activation energies are off by 7 kJ/mol (42%), which missed. In that order CCSD(T), which lacks that Ti case, is off by 6%, 16%, elevenfold, eightfold and 21%. Four more cases have no calculated rate. Nearly all the rates are of silanes and germanes, and none is of Mo, W, Ru, Rh or Ir, nor of an exchange between centres, a silylation, an addition to an oxo or a transfer of O.", "In 47 random cases with a rate, most of them small, a separate search from other random starts gave one over ten times higher in 1 (2%), by 300,000 times, and over ten times lower in 2.", "DFT refines only the potential's lowest saddle for a stage, unless that fails. "], "molecules": {"MoCl5": {"spin": "doublet", "reacting_bonds": ["Mo–Cl 2.28 Å, order 1.13"], "charges_e": ["Mo +0.65"], "dipole_D": 1.23, "symmetry_number": 2}, "Al(N(CH3)2)3": {"spin": "singlet", "reacting_bonds": ["Al–N 1.78 Å, order 1.11"], "charges_e": ["Al +0.58"], "dipole_D": 0.0, "symmetry_number": 6}, "Mo(N(CH3)2)Cl4": {"spin": "doublet", "reacting_bonds": ["Mo–N 1.84 Å, order 1.39"], "charges_e": ["Mo +0.70"], "dipole_D": 5.18, "symmetry_number": 2}, "Al(N(CH3)2)2Cl": {"spin": "singlet", "reacting_bonds": ["Al–Cl 2.10 Å, order 1.13"], "charges_e": ["Al +0.57"], "dipole_D": 2.26, "symmetry_number": 2}}, "reaction_enthalpy_at_298_K_kJ_mol": {"ωB97M-V": -124.3, "PW6B95-D3(BJ)": -119.3, "PBE0-D3(BJ)": -122.1, "r²SCAN-D4": -120.0, "range": "5.0 kJ/mol, 4% of their mean size", "signs": "agree"}, "of_which_zero_point_kJ_mol": 0.6, "reaction_entropy_at_298_K_J_mol_K": 28.3, "ωB97M-V_reaction_free_energy_at_1_bar_kJ_mol": {"100 °C": -134.4, "200 °C": -136.5, "300 °C": -138.5, "400 °C": -140.5}, "paths": [{"whole_spin": "doublet", "tries": 232, "path": "The lowest found. A lower one may exist.", "stages": [{"no_barrier": "On the potential the free reactants can fall together into an intermediate with both the old and the new bonds with no barrier. ωB97X-D3(BJ) single points at 21 places on that approach, from +7 to -181 kJ/mol over those molecules in their lowest spins, show none over 4 kJ/mol, though one between two of them wouldn't show, and that functional and basis tend to bind more than ωB97M-V does."}, {"saddle_between": "an intermediate with both the old and the new bonds and the products' complex, by descents on the potential, whose saddle is like this one", "imaginary_mode_cm-1": "60i", "enthalpy_over_the_free_reactants_at_298_K_kJ_mol": {"ωB97M-V": -120.2, "PW6B95-D3(BJ)": -131.1, "PBE0-D3(BJ)": -123.6, "r²SCAN-D4": -132.4, "range": "12.2 kJ/mol, 10% of their mean size", "signs": "agree"}, "of_which_zero_point_kJ_mol": 8.9, "entropy_at_298_K_J_mol_K": -220.2, "parting": ["Mo–Cl 3.26 Å, order 0.20", "Al–N 2.11 Å, order 0.40"], "forming": ["Mo–N 2.01 Å, order 0.83", "Al–Cl 2.15 Å, order 1.01"], "charge_on_the_first_reactants_atoms_e": -0.01, "spin_on_them": 0.98, "structure_Å": "Mo 0.00 0.00 0.00; Cl 2.14 0.41 0.44; Cl -0.08 1.78 -1.43; Cl 0.20 -1.96 1.17; Cl 0.16 2.68 1.84; Cl -0.57 -1.26 -1.74; Al -1.20 1.30 2.75; C -0.95 -1.09 4.34; H -0.52 -2.05 3.98; H -2.03 -1.13 4.17; H -0.80 -1.07 5.44; N -0.34 0.05 3.69; C 1.09 0.07 3.93; H 1.59 -0.82 3.51; H 1.32 0.09 5.01; H 1.55 0.96 3.48; C -3.51 1.51 4.43; H -3.58 2.24 5.26; H -3.07 0.60 4.84; H -4.56 1.27 4.13; N -2.73 2.03 3.33; C -3.23 3.31 2.87; H -4.25 3.23 2.44; H -2.57 3.74 2.10; H -3.29 4.04 3.70; C -2.60 1.43 0.21; H -3.51 1.57 0.81; H -2.87 1.07 -0.79; H -2.08 2.38 0.13; N -1.74 0.43 0.91; C -2.62 -0.72 1.28; H -2.96 -1.25 0.38; H -3.49 -0.32 1.82; H -2.08 -1.42 1.92"}], "lowest_complexes_found": [{"what": "the products' complex", "enthalpy_over_the_free_reactants_at_298_K_kJ_mol": {"ωB97M-V": -244.6, "PW6B95-D3(BJ)": -234.5, "PBE0-D3(BJ)": -232.5, "r²SCAN-D4": -232.7, "range": "12.1 kJ/mol, 5% of their mean size", "signs": "agree"}, "entropy_at_298_K_J_mol_K": -232.2, "parting": ["Mo–Cl 4.53 Å, order 0.00", "Al–N 1.93 Å, order 0.61"], "forming": ["Mo–N 2.19 Å, order 0.62", "Al–Cl 2.13 Å, order 1.16"], "other_bonds_between_the_two": ["Mo–N 2.19 Å, order 0.62"], "charge_on_the_first_reactants_atoms_e": -0.07, "spin_on_them": 0.98}, {"what": "the reactants' complex", "enthalpy_over_the_free_reactants_at_298_K_kJ_mol": {"ωB97M-V": -32.9, "PW6B95-D3(BJ)": -60.1, "PBE0-D3(BJ)": -62.2, "r²SCAN-D4": -78.7, "range": "45.8 kJ/mol, 78% of their mean size", "signs": "agree"}, "entropy_at_298_K_J_mol_K": -167.1, "parting": ["Mo–Cl 2.33 Å, order 0.95", "Al–N 1.79 Å, order 1.09"], "forming": ["Mo–N 3.91 Å, order 0.00", "Al–Cl 2.69 Å, order 0.24"], "charge_on_the_first_reactants_atoms_e": 0.21, "spin_on_them": 1.0}]}], "rates": {"°C": [100, 200, 300, 400], "log10_rate_constant_cm3_per_molecule_and_s": {"ωB97M-V": [-9.7, -9.6, -9.6, -9.5], "PW6B95-D3(BJ)": [-9.7, -9.6, -9.6, -9.5], "PBE0-D3(BJ)": [-9.7, -9.6, -9.6, -9.5], "r²SCAN-D4": [-9.7, -9.6, -9.6, -9.5], "range": [0.0, 0.0, 0.0, 0.0]}, "ωB97M-V_log10_chance_per_collision": [0.0, 0.0, 0.0, 0.0], "ωB97M-V_limited_at_300_°C_by": "the reactants' meeting, so this is only a ceiling, and the need to line up can make the real rate far lower", "ωB97M-V_tunnelling_factor_at_the_highest_saddle": [1.0, 1.0, 1.0, 1.0]}, "doubts": ["Some of these results are doubtful; see the notes after them."], "notes_on_the_results": {"doubts": ["Its highest saddle lies below the free reactants in electronic energy, where transition-state theory overstates the rate."]}, "run_times": ["search over shapes, conformers and spins, with the learned potential OrbMol-v2, 3 runs (6 to 20 atoms): 19 to 57 s each on 4 vCPUs (AMD EPYC, Intel Xeon).", "ωB97X-D3(BJ) relaxations and vibrations, and single points in four functionals, in PySCF, 2 runs (6 to 28 atoms): 1,302 to 1,621 s each on 16 vCPUs (AMD EPYC).", "search over shapes, conformers and spins, with the learned potential OrbMol-v2 (28 atoms): 123 s on 16 vCPUs (AMD EPYC).", "ωB97X-D3(BJ) relaxations and vibrations, and single points in four functionals, in PySCF, 2 runs (14 to 20 atoms): 1,005 to 4,722 s each on 8 vCPUs (AMD EPYC).", "search for a reaction's path, with the learned potential OrbMol-v2, 2 runs (34 atoms): 1,716 to 1,831 s each on 16 vCPUs (AMD EPYC).", "ωB97X-D3(BJ) single points along a path, in PySCF (34 atoms): 12,456 s on 32 vCPUs (AMD EPYC).", "ωB97X-D3(BJ) saddle search and vibrations, and single points in four functionals, in PySCF (34 atoms): 19,125 s on 32 vCPUs (Intel Xeon).", "ωB97X-D3(BJ) relaxation of a complex, its vibrations, and single points in four functionals, in PySCF, 3 runs (34 atoms): 21,008 to 23,471 s each on 32 vCPUs (AMD EPYC, Intel Xeon).", "ωB97X-V relaxation of a complex, its vibrations, and single points in four functionals, in PySCF (34 atoms): 27,834 s on 32 vCPUs (AMD EPYC)."]}